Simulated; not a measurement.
{"subject": "Diffusion of Cl along the Σ3 (112)[1-10] symmetric tilt boundary of W (bcc)", "series": ["Solutes and the host's own atoms diffusing along the Σ3 (112)[1-10] symmetric tilt boundary of W (bcc), in which the moving element changes", "Diffusion of Cl along grain boundaries of W (bcc), in which the boundary changes", "Diffusion of Cl along the Σ3 (112)[1-10] symmetric tilt boundary of metals, in which the host changes"], "method": "Plane-wave PAW r²SCAN, at a cutoff of 360 eV, with no spin–orbit coupling, zero-point energy, tunnelling or entropy. The periodic cell has 120 sites and one defect, 9.0 Å from its images. Its size is fixed, as are the atoms at its second boundary, 13.0 Å away. The perfect crystal's cell has 128 sites, and meshes that are about as dense. A learned potential proposed the defect's forms and the hops between them, some of several atoms at once, within about 4.5 Å of the boundary. An optimiser of ours then relaxed on r²SCAN's forces the forms that might be lowest, and the forms and saddles of the lowest routes, aiming at 0.03 eV/Å, on 6 k-points and with a Gaussian smearing of 0.25 eV. Those runs had no spin. It passed by those of the host's hops that the potential, corrected by the case's DFT results, put about 0.3 eV or more under their route's top. For some lesser hop it found only a path that stays under the route's top, and no saddle. Hops in which atoms pass from site to site in a ring round the cell were left out. Each relaxed hop was traced from end to end, in steps that move no atom by more than about 1 Å, so a short one may have no points but its ends and its top. No frequencies were calculated. Each energy is a single point on 30 k-points, with a search for lower electronic states, extrapolated from a smearing of 0.15 eV. There the program solves a few k-points and interpolates to the rest, and the search's trials take a coarser mesh. The other methods are such single points on r²SCAN's deciding structures, on 30 k-points, scaled to their own volume of W: PBEsol (390 eV, lengths × 0.9952) and RPBE (390 eV, lengths × 1.0091). Lengths, charges and moments are r²SCAN's. A route is a chain of hops that carries Cl on without end, at least partly along the named direction, and its migration barrier is its highest point over that defect's lowest form. A guest and its vacancy or extra atom travel together, within about half the cell's width, so routes on which they part are left out. Each activation energy counts from the lowest state in its own cell, so where the boundary binds the mover it can have a higher one than the crystal and still carry more. An activation energy adds the cost of forming that defect from the lowest state of Cl in the same cell, with the host's atoms taken from or given to the perfect crystal.", "known_errors": "In random cases without a gap, a second search, twice as hard and on another potential, changed the easiest direction's value by 0.03 eV on average (2% of the mean value), and by over 0.1 eV in 4 of 32, and the other direction's by 0.02 eV on average (1% of the mean value), and by over 0.1 eV in 3 of 32. In tests, mostly of metals' grain boundaries, a new search in a cell of about twice the area changed the easiest direction's value by 0.15 eV on average (8% of the mean value), and by over 0.1 eV in 7 of 12, and the other direction's by 0.13 eV on average (6% of the mean value), and by over 0.1 eV in 3 of 11. One ordered boundary or interface at 0 K isn't a real one, which is more disordered and has many routes.", "lab_check": "This sort missed its lab check, of activation energies in metals. Differences between guests in one metal were off by 0.41 eV, or 148% of their measured size. Differences between metals' self-diffusion were off by 0.50 eV, or 54% of their measured size. Most guests' measurements are of the triple product, which includes segregation, and were compared with the route's top over the guest in the perfect crystal. The median of three of our higher-energy boundaries stood for a polycrystal. Each was taken in its easiest direction, though a real polycrystal needs the harder ones too.", "clean_boundary": {"method": "r²SCAN", "crystal": "bcc", "sigma": 3, "disorientation_deg": 60.0, "energy_J_m2": 0.831, "excess_volume_A": 0.09, "work_of_separation_J_m2": 6.65, "roomiest_hole_radius_A": 1.97, "roomiest_hole_radius_in_the_bulk_A": 1.77, "repeat_in_coincidence_cells": 1, "found_by": "A search of 3,727 trials on interatomic potentials, ranked by the learned PET-MAD, varied the grains' slide, the boundary's number of atoms and its repeat, at the crystal's composition. r²SCAN relaxed the lowest candidates, and this is the lowest of those that ended soundly, or the simplest that ties with it."}, "doubts": ["Some of these results are doubtful; see the notes after them."], "in_the_perfect_crystal": [{"defect": "Cl on a site", "searched": {"PET-MAD": {"starts": 5, "forms": 1}, "r²SCAN": {"forms": 1}}, "forms": [{"form": "A", "Cl": {"neighbours_A": {"W": [2.47, 2.47, 2.47, 2.47, 2.69]}, "next_atom_beyond_those_A": 3.11, "Voronoi_volume_A3": 15.8, "from_the_nearest_W_site_A": 0.56, "Bader_charge_e": -0.8}, "over_the_lowest_form_eV": {"r²SCAN": 0.0}}], "lowest_form_over_the_lowest_state_of_Cl_here_eV": {"r²SCAN": 0.0, "PBEsol": 0.0, "RPBE": 0.0}}, {"defect": "Cl in place of W, with one W vacancy", "searched": {"PET-MAD": {"starts": 27, "forms": 11, "paths": 104}, "r²SCAN": {"forms": 2, "paths": 1}}, "forms": [{"form": "A", "Cl": {"neighbours_A": {"W": [2.64, 2.64, 2.64, 2.64, 2.64, 2.65]}, "next_atom_beyond_those_A": 3.46, "Voronoi_volume_A3": 19.5, "from_the_nearest_W_site_A": 1.37, "Bader_charge_e": -0.74}, "emptiest_W_site_before_it_was_emptied": {"neighbours_A": {"W": [2.74, 2.74, 2.74, 2.74, 2.74, 2.74, 2.74, 2.74, 3.17, 3.17, 3.17, 3.17, 3.17, 3.17]}, "next_atom_beyond_those_A": 4.48, "Voronoi_volume_A3": 15.9}, "nearest_atom_to_that_site_now_A": 1.37, "Cl_to_that_A": 1.37, "over_the_lowest_form_eV": {"r²SCAN": 0.0}}, {"form": "B", "Cl": {"neighbours_A": {"W": [2.43, 2.43, 2.48, 2.49, 2.62]}, "next_atom_beyond_those_A": 3.14, "Voronoi_volume_A3": 15.8, "from_the_nearest_W_site_A": 0.64, "Bader_charge_e": -0.81}, "emptiest_W_site_before_it_was_emptied": {"neighbours_A": {"W": [2.74, 2.74, 2.74, 2.74, 2.74, 2.74, 2.74, 2.74, 3.17, 3.17, 3.17, 3.17, 3.17, 3.17]}, "next_atom_beyond_those_A": 4.48, "Voronoi_volume_A3": 15.9}, "nearest_atom_to_that_site_now_A": 2.72, "Cl_to_that_A": 4.02, "over_the_lowest_form_eV": {"r²SCAN": 1.67}}], "lowest_form_over_the_lowest_state_of_Cl_here_eV": {"r²SCAN": 1.75, "PBEsol": 1.97, "RPBE": 1.64}, "main_hops": [{"hop": 1, "between_forms": ["A", "B"], "atoms_that_move_A": [["W", 2.74], ["Cl", 1.1]], "Cl_at_the_top": {"neighbours_A": {"W": [2.45, 2.48, 2.49, 2.52]}, "next_atom_beyond_those_A": 2.85, "Voronoi_volume_A3": 16.8, "Bader_charge_e": -0.78}, "top_over_its_two_ends_eV": {"r²SCAN": [2.94, 1.27]}, "top_over_the_lowest_form_eV": {"r²SCAN": 2.94}}], "lowest_route_in_any_direction": {"hops_in_a_repeat": 4, "repeat_A": 3.17, "highest_hop": 1, "migration_barrier_eV": {"r²SCAN": 2.94, "PBEsol": 2.6, "RPBE": 2.6}}}, {"defect": "Cl as an interstitial, or on a site beside an interstitial W atom", "searched": {"PET-MAD": {"starts": 34, "forms": 1, "paths": 37}, "r²SCAN": {"forms": 1, "paths": 1}}, "forms": [{"form": "A", "Cl": {"neighbours_A": {"W": [2.15, 2.15, 2.15, 2.16]}, "next_atom_beyond_those_A": 2.84, "Voronoi_volume_A3": 12.2, "from_the_nearest_W_site_A": 1.74, "Bader_charge_e": -1.09}, "over_the_lowest_form_eV": {"r²SCAN": 0.0}}], "lowest_form_over_the_lowest_state_of_Cl_here_eV": {"r²SCAN": 3.86, "PBEsol": 3.94, "RPBE": 3.78}, "main_hops": [{"hop": 1, "between_forms": ["A", "A"], "atoms_that_move_A": [["Cl", 1.12]], "Cl_at_the_top": {"neighbours_A": {"W": [2.13, 2.13, 2.15, 2.39, 2.41]}, "next_atom_beyond_those_A": 2.93, "Voronoi_volume_A3": 12.5, "Bader_charge_e": -1.08}, "top_over_its_two_ends_eV": {"r²SCAN": [0.11, 0.11]}, "top_over_the_lowest_form_eV": {"r²SCAN": 0.11}}], "lowest_route_in_any_direction": {"hops_in_a_repeat": 4, "repeat_A": 3.17, "highest_hop": 1, "migration_barrier_eV": {"r²SCAN": 0.11, "PBEsol": 0.08, "RPBE": 0.09}}}], "at_the_boundary": [{"defect": "Cl on a site", "searched": {"PET-MAD": {"starts": 20, "forms": 5}, "r²SCAN": {"forms": 1}}, "forms": [{"form": "A", "Cl": {"height_A": 0.89, "neighbours_A": {"W": [2.38, 2.47, 2.48, 2.48]}, "next_atom_beyond_those_A": 3.1, "Voronoi_volume_A3": 16.3, "from_the_nearest_W_site_A": 0.6, "Bader_charge_e": -0.79}, "over_the_lowest_form_eV": {"r²SCAN": 0.0}}], "lowest_form_over_the_lowest_state_of_Cl_here_eV": {"r²SCAN": 0.0, "PBEsol": 0.0, "RPBE": 0.0}}, {"defect": "Cl in place of W, with one W vacancy", "searched": {"PET-MAD": {"starts": 111, "forms": 103, "paths": 1210}, "r²SCAN": {"forms": 21, "paths": 15, "further_tops_looked_at": 38}}, "forms": [{"form": "A", "Cl": {"height_A": 0.0, "neighbours_A": {"W": [2.36, 2.36, 2.56, 2.56]}, "next_atom_beyond_those_A": 3.33, "Voronoi_volume_A3": 20.3, "from_the_nearest_W_site_A": 1.49, "Bader_charge_e": -0.73}, "emptiest_W_site_before_it_was_emptied": {"height_A": 1.37, "neighbours_A": {"W": [2.72, 2.73, 2.73, 2.74, 2.74, 2.74, 2.79, 2.79, 3.15, 3.16, 3.16, 3.19, 3.19]}, "next_atom_beyond_those_A": 3.88, "Voronoi_volume_A3": 16.2}, "nearest_atom_to_that_site_now_A": 1.49, "Cl_to_that_A": 1.49, "over_the_lowest_form_eV": {"r²SCAN": 0.0}}, {"form": "B", "Cl": {"height_A": 1.32, "neighbours_A": {"W": [2.57, 2.63, 2.63, 2.73, 2.73, 2.79, 3.13, 3.25, 3.25]}, "next_atom_beyond_those_A": 3.68, "Voronoi_volume_A3": 19.4, "from_the_nearest_W_site_A": 1.03, "Bader_charge_e": -0.74}, "emptiest_W_site_before_it_was_emptied": {"height_A": 1.37, "neighbours_A": {"W": [2.72, 2.73, 2.73, 2.74, 2.74, 2.74, 2.79, 2.79, 3.15, 3.16, 3.16, 3.19, 3.19]}, "next_atom_beyond_those_A": 3.88, "Voronoi_volume_A3": 16.2}, "nearest_atom_to_that_site_now_A": 1.72, "Cl_to_that_A": 1.72, "over_the_lowest_form_eV": {"r²SCAN": 0.35}}, {"form": "C", "Cl": {"height_A": 0.81, "neighbours_A": {"W": [2.35, 2.39, 2.46, 2.46]}, "next_atom_beyond_those_A": 3.15, "Voronoi_volume_A3": 16.7, "from_the_nearest_W_site_A": 0.74, "Bader_charge_e": -0.82}, "emptiest_W_site_before_it_was_emptied": {"height_A": 1.37, "neighbours_A": {"W": [2.72, 2.73, 2.73, 2.74, 2.74, 2.74, 2.79, 2.79, 3.15, 3.16, 3.16, 3.19, 3.19]}, "next_atom_beyond_those_A": 3.88, "Voronoi_volume_A3": 16.2}, "nearest_atom_to_that_site_now_A": 2.66, "Cl_to_that_A": 3.15, "over_the_lowest_form_eV": {"r²SCAN": 1.52}}, {"form": "D", "Cl": {"height_A": 0.86, "neighbours_A": {"W": [2.35, 2.44, 2.51, 2.55, 2.59]}, "next_atom_beyond_those_A": 3.17, "Voronoi_volume_A3": 16.4, "from_the_nearest_W_site_A": 0.81, "Bader_charge_e": -0.85}, "emptiest_W_site_before_it_was_emptied": {"height_A": 1.37, "neighbours_A": {"W": [2.72, 2.73, 2.73, 2.74, 2.74, 2.74, 2.79, 2.79, 3.15, 3.16, 3.16, 3.19, 3.19]}, "next_atom_beyond_those_A": 3.88, "Voronoi_volume_A3": 16.2}, "nearest_atom_to_that_site_now_A": 2.64, "Cl_to_that_A": 3.22, "over_the_lowest_form_eV": {"r²SCAN": 1.54}}, {"form": "E", "Cl": {"height_A": 2.32, "neighbours_A": {"W": [2.38, 2.42, 2.49, 2.53]}, "next_atom_beyond_those_A": 2.99, "Voronoi_volume_A3": 16.1, "from_the_nearest_W_site_A": 0.61, "Bader_charge_e": -0.81}, "emptiest_W_site_before_it_was_emptied": {"height_A": 1.37, "neighbours_A": {"W": [2.72, 2.73, 2.73, 2.74, 2.74, 2.74, 2.79, 2.79, 3.15, 3.16, 3.16, 3.19, 3.19]}, "next_atom_beyond_those_A": 3.88, "Voronoi_volume_A3": 16.2}, "nearest_atom_to_that_site_now_A": 2.03, "Cl_to_that_A": 4.7, "over_the_lowest_form_eV": {"r²SCAN": 2.27}}], "lowest_form_over_the_lowest_state_of_Cl_here_eV": {"r²SCAN": 1.44, "PBEsol": 1.67, "RPBE": 1.35}, "main_hops": [{"hop": 1, "between_forms": ["C", "D"], "atoms_that_move_A": [["Cl", 2.49]], "Cl_at_the_top": {"height_A": 0.05, "neighbours_A": {"W": [2.21, 2.23, 2.39, 2.39]}, "next_atom_beyond_those_A": 3.31, "Voronoi_volume_A3": 18.9, "Bader_charge_e": -0.86}, "top_over_its_two_ends_eV": {"r²SCAN": [0.88, 0.86]}, "top_over_the_lowest_form_eV": {"r²SCAN": 2.4}}, {"hop": 2, "between_forms": ["A", "C"], "atoms_that_move_A": [["W", 2.86], ["Cl", 0.81]], "Cl_at_the_top": {"height_A": 0.79, "neighbours_A": {"W": [2.39, 2.5, 2.53, 2.53]}, "next_atom_beyond_those_A": 3.07, "Voronoi_volume_A3": 17.1, "Bader_charge_e": -0.79}, "top_over_its_two_ends_eV": {"r²SCAN": [2.79, 1.27]}, "top_over_the_lowest_form_eV": {"r²SCAN": 2.79}}, {"hop": 3, "between_forms": ["one that isn't listed", "B"], "atoms_that_move_A": [["W", 2.83], ["W", 1.7], ["Cl", 1.37]], "Cl_at_the_top": {"height_A": 1.11, "neighbours_A": {"W": [2.38, 2.4, 2.48, 2.5]}, "next_atom_beyond_those_A": 3.02, "Voronoi_volume_A3": 16.5, "Bader_charge_e": -0.83}, "top_over_the_lowest_form_eV": {"r²SCAN": 3.04}}, {"hop": 4, "between_forms": ["one that isn't listed", "one that isn't listed"], "atoms_that_move_A": [["W", 2.83], ["Cl", 1.36]], "Cl_at_the_top": {"height_A": 1.84, "neighbours_A": {"W": [2.41, 2.47, 2.52, 2.59, 2.79, 2.87, 3.01]}, "next_atom_beyond_those_A": 3.21, "Voronoi_volume_A3": 17.0, "Bader_charge_e": -0.8}, "top_over_the_lowest_form_eV": {"r²SCAN": 3.05}}, {"hop": 5, "between_forms": ["E", "B"], "atoms_that_move_A": [["W", 2.66], ["Cl", 2.18], ["W", 2.0]], "Cl_at_the_top": {"height_A": 0.95, "neighbours_A": {"W": [2.38, 2.41, 2.47, 2.61]}, "next_atom_beyond_those_A": 3.03, "Voronoi_volume_A3": 16.5, "Bader_charge_e": -0.81}, "top_over_its_two_ends_eV": {"r²SCAN": [0.8, 2.72]}, "top_over_the_lowest_form_eV": {"r²SCAN": 3.07}}], "lowest_route_along_[1-10]": {"highest_hop": 5, "migration_barrier_eV": {"r²SCAN": 3.07, "PBEsol": 2.81, "RPBE": 2.8}}, "lowest_route_along_[11-1]": {"hops_in_a_repeat": 4, "repeat_A": {"[1-10]": 0.0, "[11-1]": 2.74}, "highest_hop": 2, "migration_barrier_eV": {"r²SCAN": 2.79, "PBEsol": 2.5, "RPBE": 2.5}}}, {"defect": "Cl as an interstitial, or on a site beside an interstitial W atom", "searched": {"PET-MAD": {"starts": 130, "forms": 22, "paths": 527}, "r²SCAN": {"forms": 7, "paths": 14, "further_tops_looked_at": 34}}, "forms": [{"form": "A", "Cl": {"height_A": 0.0, "neighbours_A": {"W": [2.17, 2.22, 2.22, 2.29, 2.29]}, "next_atom_beyond_those_A": 2.72, "Voronoi_volume_A3": 11.9, "from_the_nearest_W_site_A": 1.7, "Bader_charge_e": -1.19}, "over_the_lowest_form_eV": {"r²SCAN": 0.0}}, {"form": "B", "Cl": {"height_A": 2.58, "neighbours_A": {"W": [2.17, 2.18, 2.24, 2.26, 2.37]}, "next_atom_beyond_those_A": 2.72, "Voronoi_volume_A3": 11.9, "from_the_nearest_W_site_A": 1.38, "Bader_charge_e": -1.18}, "host_atoms_well_off_their_sites": 6, "over_the_lowest_form_eV": {"r²SCAN": 1.1}}, {"form": "C", "Cl": {"height_A": 1.84, "neighbours_A": {"W": [2.19, 2.2, 2.21, 2.31, 2.6]}, "next_atom_beyond_those_A": 2.94, "Voronoi_volume_A3": 13.1, "from_the_nearest_W_site_A": 1.08, "Bader_charge_e": -1.04}, "W_atom_farthest_off_a_site": {"height_A": 2.8, "neighbours_A": {"Cl": [2.19], "W": [2.52, 2.57, 2.62, 2.64]}, "next_atom_beyond_those_A": 2.96, "Voronoi_volume_A3": 15.2, "from_the_nearest_W_site_A": 1.25}, "Cl_to_that_A": 2.19, "host_atoms_well_off_their_sites": 9, "over_the_lowest_form_eV": {"r²SCAN": 1.19}}], "lowest_form_over_the_lowest_state_of_Cl_here_eV": {"r²SCAN": 1.92, "PBEsol": 1.92, "RPBE": 2.01}, "main_hops": [{"hop": 1, "between_forms": ["one that isn't listed", "B"], "atoms_that_move_A": [["Cl", 3.05], ["W", 1.07]], "Cl_at_the_top": {"height_A": 3.38, "neighbours_A": {"W": [2.15, 2.16, 2.17, 2.36, 2.46]}, "next_atom_beyond_those_A": 2.93, "Voronoi_volume_A3": 12.8, "Bader_charge_e": -1.06}, "top_over_the_lowest_form_eV": {"r²SCAN": 1.35}}, {"hop": 2, "between_forms": ["B", "C"], "atoms_that_move_A": [["Cl", 2.2], ["W", 0.83]], "Cl_at_the_top": {"height_A": 2.55, "neighbours_A": {"W": [2.15, 2.17, 2.19, 2.35, 2.48]}, "next_atom_beyond_those_A": 2.97, "Voronoi_volume_A3": 12.8, "Bader_charge_e": -1.07}, "top_over_its_two_ends_eV": {"r²SCAN": [0.31, 0.22]}, "top_over_the_lowest_form_eV": {"r²SCAN": 1.41}}, {"hop": 3, "between_forms": ["B", "B"], "atoms_that_move_A": [["Cl", 4.48]], "Cl_at_the_top": {"height_A": 2.75, "neighbours_A": {"W": [2.15, 2.17, 2.21, 2.3, 2.38, 2.45]}, "next_atom_beyond_those_A": 3.33, "Voronoi_volume_A3": 11.8, "Bader_charge_e": -1.17}, "top_over_its_two_ends_eV": {"r²SCAN": [0.4, 0.4]}, "top_over_the_lowest_form_eV": {"r²SCAN": 1.5}}], "lowest_route_along_[1-10]": {"highest_hop": 3, "migration_barrier_eV": {"r²SCAN": 1.5, "PBEsol": 1.48, "RPBE": 1.43}}, "lowest_route_along_[11-1]": {"highest_hop": 2, "migration_barrier_eV": {"r²SCAN": 1.41, "PBEsol": 1.39, "RPBE": 1.26}}}], "result": {"in the perfect crystal": {"carried_in_r²SCAN_by": "Cl as an interstitial, or on a site beside an interstitial W atom", "activation_energy_eV": {"r²SCAN": 3.98, "PBEsol": 4.02, "RPBE": 3.87}}, "along [1-10]": {"carried_in_r²SCAN_by": "Cl as an interstitial, or on a site beside an interstitial W atom", "activation_energy_eV": {"r²SCAN": 3.42, "PBEsol": 3.4, "RPBE": 3.44}}, "along [11-1]": {"carried_in_r²SCAN_by": "Cl as an interstitial, or on a site beside an interstitial W atom", "activation_energy_eV": {"r²SCAN": 3.33, "PBEsol": 3.31, "RPBE": 3.27}}, "segregation_energy_eV_negative_if_bound": {"r²SCAN": -0.87, "PBEsol": -0.69, "RPBE": -0.76}, "easiest_top_over_the_lowest_state_in_the_perfect_crystal_eV": {"r²SCAN": 2.46, "PBEsol": 2.62, "RPBE": 2.51}, "easiest_direction_less_the_perfect_crystal_eV": {"r²SCAN": -0.64, "PBEsol": -0.71, "RPBE": -0.6}, "agreement": "The methods agree on the sign. In r²SCAN, PBEsol and RPBE the activation energy is lower along the boundary. They span 0.11 eV, or 15% of the largest.", "with_the_segregation_energy_counted": {"about": "That difference plus the segregation energy is the change in the activation energy of the flux of Cl, while it's dilute and in equilibrium with the perfect crystal. A strongly bound one soon fills its sites, and then gains less.", "easiest_direction_less_the_perfect_crystal_eV": {"r²SCAN": -1.51, "PBEsol": -1.41, "RPBE": -1.36}, "agreement": "The methods agree on the sign. In r²SCAN, PBEsol and RPBE that flux has a lower activation energy along the boundary. They span 0.15 eV, or 10% of the largest."}, "log10_rates": {"about": "The common logarithm of (kT/h) exp(−E/kT), per second, with that activation energy as E. The prefactor is assumed, and entropies and correlation are left out, so it may be off by a few powers of ten.", "at_100_C": {"easiest direction": {"r²SCAN": -32.1, "PBEsol": -31.8, "RPBE": -31.3, "spread": 0.8}, "perfect crystal": {"r²SCAN": -40.9, "PBEsol": -41.4, "RPBE": -39.4, "spread": 2.0}}, "at_400_C": {"easiest direction": {"r²SCAN": -11.8, "PBEsol": -11.6, "RPBE": -11.3, "spread": 0.5}, "perfect crystal": {"r²SCAN": -16.7, "PBEsol": -17.0, "RPBE": -15.8, "spread": 1.2}}}}, "structures": {"of": "Cl as an interstitial, or on a site beside an interstitial W atom, at the boundary, relaxed in r²SCAN", "cell_A": [[8.9633, 0.0, 0.0], [4.4816, 8.2333, 0.0], [0.0, 0.0, 26.0521]], "boundary_at_z_A": 13.03, "symbols": "W W W W W W W W W W W W W W W W W W W W W W W W W W W W W W W W W W W W W W W W W W W W W W W W W W W W W W W W W W W W W W W W W W W W W W W W W W W W W W W W W W W W W W W W W W W W W W W W W W W W W W W W W W W W W W W W W W W W W W W W Cl", "lowest_form_A": [[0.0, 0.48, 0.0], [2.24, 2.29, 1.37], [2.24, 2.29, 24.68], [4.48, 0.48, 0.0], [6.72, 2.29, 1.37], [6.72, 2.29, 24.68], [4.48, 3.22, 0.0], [6.72, 5.03, 1.37], [6.72, 5.03, 24.68], [4.48, 5.97, 0.0], [6.72, 7.78, 1.37], [6.72, 7.78, 24.68], [8.96, 3.22, 0.0], [11.2, 5.03, 1.37], [11.2, 5.03, 24.68], [8.96, 5.97, 0.0], [11.2, 7.78, 1.37], [11.2, 7.78, 24.68], [0.0, 1.38, 2.62], [2.24, 0.45, 3.91], [0.0, 2.28, 5.2], [2.24, 1.37, 6.49], [0.0, 0.46, 7.78], [2.24, 2.3, 9.05], [-0.02, 1.37, 10.37], [2.26, 0.57, 11.56], [-0.03, 2.32, 13.03], [2.26, 0.57, 14.49], [-0.02, 1.37, 15.68], [2.24, 2.3, 17.0], [0.0, 0.46, 18.27], [2.24, 1.37, 19.56], [0.0, 2.28, 20.86], [2.24, 0.45, 22.14], [-0.0, 1.38, 23.43], [4.48, 1.38, 2.62], [6.72, 0.45, 3.92], [4.48, 2.28, 5.2], [6.72, 1.37, 6.48], [4.48, 0.46, 7.77], [6.72, 2.29, 9.05], [4.46, 1.39, 10.34], [6.61, 0.51, 11.6], [4.46, 2.29, 13.03], [6.6, 0.51, 14.45], [4.46, 1.39, 15.71], [6.72, 2.29, 17.0], [4.48, 0.46, 18.28], [6.72, 1.37, 19.57], [4.48, 2.28, 20.86], [6.72, 0.45, 22.14], [4.48, 1.38, 23.43], [4.48, 4.12, 2.62], [6.72, 3.19, 3.91], [4.48, 5.03, 5.2], [6.72, 4.11, 6.47], [4.48, 3.2, 7.78], [6.73, 5.01, 9.01], [4.48, 4.12, 10.37], [6.72, 3.19, 11.64], [4.46, 4.99, 13.02], [6.72, 3.19, 14.41], [4.48, 4.12, 15.68], [6.73, 5.01, 17.04], [4.48, 3.2, 18.28], [6.72, 4.11, 19.58], [4.48, 5.03, 20.86], [6.72, 3.19, 22.14], [4.48, 4.12, 23.43], [4.48, 6.87, 2.62], [6.72, 5.94, 3.91], [4.48, 7.77, 5.2], [6.72, 6.86, 6.48], [4.48, 5.95, 7.78], [6.72, 7.77, 9.07], [4.47, 6.86, 10.36], [6.87, 5.79, 11.48], [4.02, 7.87, 13.03], [6.87, 5.79, 14.57], [4.47, 6.86, 15.69], [6.72, 7.77, 16.98], [4.48, 5.95, 18.27], [6.72, 6.86, 19.57], [4.48, 7.77, 20.86], [6.72, 5.94, 22.14], [4.48, 6.87, 23.43], [8.96, 4.12, 2.62], [11.2, 3.19, 3.92], [8.96, 5.03, 5.19], [11.2, 4.12, 6.49], [8.97, 3.2, 7.78], [11.21, 5.04, 9.07], [8.99, 4.09, 10.35], [11.21, 3.24, 11.64], [9.04, 5.0, 13.03], [11.21, 3.24, 14.41], [8.99, 4.09, 15.7], [11.21, 5.04, 16.99], [8.97, 3.2, 18.28], [11.2, 4.12, 19.56], [8.96, 5.03, 20.86], [11.2, 3.19, 22.14], [8.96, 4.12, 23.43], [8.96, 6.87, 2.62], [11.2, 5.94, 3.92], [8.96, 7.77, 5.19], [11.21, 6.86, 6.49], [8.97, 5.94, 7.77], [11.2, 7.78, 9.06], [8.98, 6.87, 10.34], [11.2, 5.95, 11.62], [8.99, 7.76, 13.03], [11.2, 5.96, 14.43], [8.98, 6.87, 15.72], [11.2, 7.78, 17.0], [8.97, 5.94, 18.28], [11.21, 6.86, 19.57], [8.96, 7.77, 20.86], [11.2, 5.94, 22.14], [8.96, 6.87, 23.43], [1.6, -1.06, 13.02]], "top_of_the_easiest_route_A": [[0.0, 0.48, 0.0], [2.24, 2.29, 1.37], [2.24, 2.29, 24.68], [4.48, 0.48, 0.0], [6.72, 2.29, 1.37], [6.72, 2.29, 24.68], [4.48, 3.22, 0.0], [6.72, 5.03, 1.37], [6.72, 5.03, 24.68], [4.48, 5.97, 0.0], [6.72, 7.78, 1.37], [6.72, 7.78, 24.68], [8.96, 3.22, 0.0], [11.2, 5.03, 1.37], [11.2, 5.03, 24.68], [8.96, 5.97, 0.0], [11.2, 7.78, 1.37], [11.2, 7.78, 24.68], [0.0, 1.4, 2.62], [2.25, 0.48, 3.91], [0.01, 2.33, 5.19], [2.26, 1.43, 6.48], [0.02, 0.53, 7.76], [2.27, 2.37, 9.05], [0.02, 1.47, 10.33], [2.27, 0.55, 11.59], [0.02, 2.43, 12.89], [2.14, 1.38, 14.07], [-0.04, 0.71, 15.51], [1.95, 2.13, 17.27], [-0.04, 0.34, 18.29], [2.21, 1.3, 19.64], [-0.03, 2.24, 20.88], [2.23, 0.42, 22.16], [-0.01, 1.36, 23.43], [4.49, 1.4, 2.62], [6.73, 0.48, 3.92], [4.5, 2.33, 5.19], [6.74, 1.43, 6.48], [4.51, 0.53, 7.76], [6.75, 2.38, 9.06], [4.52, 1.48, 10.35], [6.76, 0.57, 11.64], [4.54, 2.43, 12.9], [4.57, 0.54, 15.47], [6.78, 7.0, 14.22], [6.75, 2.23, 16.96], [4.46, 0.41, 18.26], [6.71, 1.32, 19.55], [4.47, 2.25, 20.86], [6.71, 0.43, 22.13], [4.48, 1.36, 23.43], [4.49, 4.14, 2.62], [6.73, 3.22, 3.92], [4.49, 5.07, 5.19], [6.74, 4.17, 6.48], [4.5, 3.28, 7.77], [6.75, 5.12, 9.06], [4.51, 4.23, 10.34], [6.76, 3.32, 11.62], [4.55, 5.18, 12.93], [6.73, 1.55, 14.24], [4.93, 3.86, 15.64], [6.84, 5.02, 16.96], [4.47, 3.14, 18.3], [6.7, 4.08, 19.57], [4.47, 4.99, 20.85], [6.71, 3.17, 22.14], [4.48, 4.11, 23.43], [4.49, 6.89, 2.62], [6.73, 5.97, 3.91], [4.49, 7.82, 5.19], [6.74, 6.92, 6.48], [4.5, 6.02, 7.76], [6.75, 7.86, 9.04], [4.51, 6.96, 10.34], [6.76, 6.06, 11.62], [4.48, 7.91, 12.92], [6.89, 4.3, 14.17], [4.52, 6.36, 15.54], [6.73, 7.68, 16.95], [4.47, 5.85, 18.25], [6.72, 6.81, 19.56], [4.47, 7.73, 20.86], [6.71, 5.91, 22.14], [4.47, 6.85, 23.43], [8.97, 4.14, 2.62], [11.21, 3.22, 3.91], [8.98, 5.07, 5.19], [11.22, 4.17, 6.48], [8.99, 3.27, 7.76], [11.23, 5.12, 9.06], [9.0, 4.22, 10.33], [11.25, 3.31, 11.63], [9.04, 5.18, 12.9], [11.28, 4.31, 14.18], [9.03, 3.38, 15.51], [11.18, 5.05, 16.93], [8.89, 3.18, 18.34], [11.18, 4.07, 19.58], [8.95, 5.0, 20.87], [11.19, 3.17, 22.14], [8.96, 4.11, 23.43], [8.97, 6.89, 2.62], [11.21, 5.97, 3.92], [8.98, 7.82, 5.19], [11.22, 6.92, 6.48], [8.99, 6.02, 7.76], [11.23, 7.86, 9.06], [9.0, 6.96, 10.34], [11.25, 6.07, 11.63], [9.0, 7.91, 12.91], [11.24, 7.01, 14.21], [9.03, 6.1, 15.52], [11.21, 7.76, 16.92], [8.98, 5.91, 18.28], [11.19, 6.81, 19.55], [8.95, 7.74, 20.85], [11.19, 5.92, 22.13], [8.96, 6.85, 23.43], [3.27, 2.49, 15.58]]}, "notes_on_the_results": {"doubts": ["For Cl in place of W, with one W vacancy, at the boundary: its highest hop along [1-10] moves 3 atoms at once, by 6.8 Å in all, in a cell only 9.0 Å wide, so its barrier may depend on that width.", "For Cl as an interstitial, or on a site beside an interstitial W atom, at the boundary: the host can rebuild around it into a structure that is 0.06 eV lower in r²SCAN, at the relaxations' settings. That was set aside, so its forms here are only metastable, and a route through rebuilt ones might have a lower top."]}, "run_times": ["search for forms and paths on the learned potential PET-MAD, 37 runs (119 to 129 atoms): 2 to 1,350 s each on 8 vCPUs (AMD EPYC, Intel Xeon).", "search for forms and paths on the learned potential PET-MAD, 2 runs (119 to 121 atoms): 3,576 to 4,037 s each on 16 vCPUs (AMD EPYC).", "force constants on the learned potential PET-MAD, from which DFT's optimiser starts, 23 runs (119 to 121 atoms): 24 to 145 s each on 8 vCPUs (AMD EPYC, Intel Xeon).", "r²SCAN relaxations of forms, paths and saddles in the DFT code, 33 runs (119 to 121 atoms): 13 to 207 s each on one H100.", "r²SCAN single point, with a search for lower electronic states, in the DFT code, 19 runs (119 to 127 atoms): 33 to 44 s each on one H100.", "PBEsol stresses of the perfect crystal, for its lattice, in the DFT code (1 atoms): 4 s on 16 vCPUs (AMD EPYC).", "PBEsol single point, with a search for lower electronic states, in the DFT code, 9 runs (119 to 128 atoms): 17 to 28 s each on one H100.", "RPBE stresses of the perfect crystal, for its lattice, in the DFT code (1 atoms): 5 s on 16 vCPUs (AMD EPYC).", "RPBE single point, with a search for lower electronic states, in the DFT code, 9 runs (119 to 129 atoms): 19 to 25 s each on one H100.", "PBEsol single point, with a search for lower electronic states, in the DFT code, 2 runs (120 to 128 atoms): 101 to 263 s each on 16 vCPUs (AMD EPYC).", "RPBE single point, with a search for lower electronic states, in the DFT code, 2 runs (120 to 128 atoms): 89 to 295 s each on 16 vCPUs (AMD EPYC).", "r²SCAN relaxations of forms, paths and saddles in the DFT code, 6 runs (127 to 129 atoms): 148 to 515 s each on 8 vCPUs (AMD EPYC).", "r²SCAN single point, with a search for lower electronic states, in the DFT code, 3 runs (127 to 128 atoms): 29 to 37 s each on one H200.", "RPBE single point, with a search for lower electronic states, in the DFT code, 4 runs (127 to 129 atoms): 17 to 20 s each on one H200.", "PBEsol single point, with a search for lower electronic states, in the DFT code, 4 runs (127 to 129 atoms): 14 to 19 s each on one H200.", "r²SCAN single point, with a search for lower electronic states, in the DFT code, 3 runs (128 to 129 atoms): 262 to 269 s each on 16 vCPUs (AMD EPYC)."]}